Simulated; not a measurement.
{"material": "P4mm BaTiO₃(100) on Fm-3m CaS(100)", "family": "junctions of semiconductors and insulators", "design": {"substrate": "CaS", "film": "BaTiO3", "fit": 1}, "method": "One abrupt interface between two stoichiometric slabs in vacuum, at 0 K, with the film strained to the substrate. Indices are on the axes of each space group's standard setting. Each crystal was relaxed beforehand in r²SCAN+rVV10 in VASP. The learned potential PET-MAD ranked its faces and endings, and with D3 chose the arrangement, and but for magnetic metals and some other magnets set the film's thinning and inner displacements and each slab's far face, which DFT holds as they are. r²SCAN+rVV10 in our DFT code (PAW, 480 eV, dipole correction) relaxed up to 6 Å on each side of the interface, and the same atoms of each slab alone, for up to three pairs of endings. The values are those of the pair with the highest work of separation less the cost of its two cuts, which is the potential's less what the bare slabs gain in DFT. Band edges are those of the unstrained bulk crystals in HSE06, plus any spin–orbit shift from r²SCAN in VASP, lined up by the atoms' potentials in each slab's middle, and followed to the interface along any field there.", "check_against_measurements": {"summary": "The valence offsets were compared with published measurements on 103 pairs, whatever face was measured, and the conduction offsets on 40, many of them derived from measured gaps. They were 0.91 and 0.93 eV off (root mean square). Half of the valence offsets were within 0.38 eV, but 19 missed by over 1 eV, and the worst by 3.9 eV. Sorted afterwards, those with a face that is said to be made neutral by a partly filled plane, or with a warning of a field, did no better than predicting no change, and those with a gap of over 6 eV were about 1.2 eV off. The work and the dipole are unchecked. About a fifth of the library was added after this comparison: most of its magnets, ordered alloys and semimetals, every crystal of over 24 atoms, and those with Pr, Nd or a noble gas.", "properties": {"valence offset": {"bar": "missed, with a mean error in a change of 0.92 eV, against a bar of 0.35 and 1.76 for predicting no change", "least_change_taken_as_resolved": "0.95 eV"}, "conduction offset": {"bar": "missed, with a mean error in a change of 0.70 eV, against a bar of 0.35 and 1.42 for predicting no change", "least_change_taken_as_resolved": "0.95 eV"}}}, "known_limit": "Our DFT code often warns that a k-mesh, which is shifted off Γ, lacks the crystal's symmetry. For 107 bulk crystals with that warning, the HSE06 gaps were within 0.1 eV of VASP's. Its effect on the slabs is untested.", "warnings": ["Nothing tests how far the two crystals would react in time, or whether this interface could be grown. Other faces, endings or oxygen contents can give very different values."], "substrate": {"formula": "CaS", "space_group": "Fm-3m", "lattice_lengths_A": [5.684, 5.684, 5.684], "face": "(100)", "cells_in_the_ending": 1, "outer_planes_before_relaxing": "CaS, CaS at 2.8 Å", "on_the_relaxed_bare_face": "each element's outermost atom lies at a depth of 0.0 Å for S and 0.1 Å for Ca", "hse06_gap_eV": 3.4, "r2scan_rvv10_gap_without_spin_orbit_coupling_eV": 2.75, "spin_orbit_coupling_included": false, "bare_ionisation_energy_eV": 5.35, "bare_electron_affinity_eV": 1.95}, "film": {"formula": "BaTiO3", "space_group": "P4mm", "lattice_lengths_A": [3.976, 3.976, 4.038], "face": "(100)", "cells_in_the_ending": 1, "outer_planes_before_relaxing": "TiO₂, BaO at 2.0 Å", "on_the_relaxed_bare_face": "each element's outermost atom lies at a depth of 0.0 Å for O, 0.1 Å for Ti and 1.9 Å for Ba", "note": "The lattice lengths are the unstrained crystal's, and the bare levels the strained film's.", "hse06_gap_eV": 3.28, "r2scan_rvv10_gap_without_spin_orbit_coupling_eV": 2.21, "spin_orbit_coupling_included": true, "bare_ionisation_energy_eV": 7.4, "bare_electron_affinity_eV": 4.12}, "fit": "1 cell of BaTiO₃(100) on 1 of CaS(100), with [001] along [011], in 16.2 Å² and 39 atoms; the film is strained by +1.1% and −0.5% in the plane and +0.1% along its normal", "values": {"valence_offset_eV": -1.7, "conduction_offset_eV": -1.82, "work_of_separation_J_per_m2": 1.78, "shortest_distance_across_A": 2.43, "interface_dipole_eV": 0.35, "alignment": "staggered (type II), with the lower conduction edge in BaTiO₃ and the higher valence edge in CaS"}, "standard_errors": {}, "definitions": {"valence_offset_eV": "The film's valence edge less the substrate's.", "conduction_offset_eV": "The film's conduction edge less the substrate's.", "work_of_separation_J_per_m2": "The energy to part the interface into two relaxed slabs, with the film still strained.", "shortest_distance_across_A": "The shortest distance between an atom of the substrate and one of the film.", "interface_dipole_eV": "How far joining raises the film's levels against the substrate's, from where a common vacuum level puts them."}, "search": ["the learned potential PET-MAD, with D3's dispersion, relaxed 32 placings of 2 pairs of endings, and has a work of separation of 1.83 J/m² for this one", "CaS ends, before relaxing and in one cell of its face, in CaS, CaS at 2.8 Å", "BaTiO₃ ends, before relaxing and in one cell of its face, in TiO₂, BaO at 2.0 Å"], "other_endings": ["in the same DFT with BaTiO₃ ending in BaO, TiO₂ at 2.0 Å, which ranks 0.82 J/m² behind: valence offset −0.70 eV, conduction offset −0.81 eV, dipole −2.16 eV and work of separation 0.96 J/m², with a bare ionisation energy of 3.89 eV for BaTiO₃ and O–Ca nearest across (its joined cell's furthest atom, of Ba, moved 0.17 Å)"], "bonding": "shortest distance across 2.43 Å (Ti–S, the film's atom first); contacts within 1.17 times their covalent radii and 0.7 Å of both atoms' shortest: Ti–S 6.2 per nm² at 2.43 Å, O–Ca 24.8 per nm² at 2.79–2.80 Å", "structure": {"cell_A": [[4.019, 0.0, 0.0], [0.0, 4.019, 0.0], [0.0, 0.0, 50.4]], "symbols": "Ca S Ca S Ca S Ca S Ca S Ca S Ca S Ba O Ti O O Ba O Ti O O Ba O Ti O O Ba O Ti O O Ba O Ti O O", "substrate_atoms": 14, "positions_from_the_learned_potential_A": [[0.0, 4.02, 6.72], [2.01, 2.01, 6.64], [2.01, 2.01, 9.48], [0.0, 4.02, 9.51], [0.0, 0.0, 12.33], [2.01, 2.01, 12.33], [2.01, 2.01, 15.18], [0.0, 0.0, 15.18], [0.0, 0.0, 18.02], [2.01, 2.01, 18.02], [2.01, 2.01, 20.82], [4.02, 0.0, 20.88], [0.01, 4.01, 24.01], [1.99, 2.03, 23.54], [0.06, 3.96, 43.71], [2.01, 2.01, 43.76], [2.09, 1.92, 41.87], [4.01, 2.0, 41.86], [2.03, 0.02, 41.86], [0.06, 3.97, 39.83], [2.01, 2.01, 39.83], [2.12, 1.89, 37.86], [3.98, 2.03, 37.86], [2.01, 0.05, 37.86], [0.06, 3.96, 35.87], [2.01, 2.01, 35.87], [2.12, 1.89, 33.88], [3.98, 2.03, 33.88], [2.01, 0.05, 33.88], [0.06, 3.96, 31.89], [2.01, 2.01, 31.89], [2.12, 1.9, 29.93], [3.98, 2.01, 29.91], [2.02, 0.04, 29.91], [0.06, 3.96, 27.92], [2.0, 2.02, 27.93], [2.12, 1.9, 25.97], [3.98, 2.02, 25.91], [2.01, 0.05, 25.91]], "relaxed_positions_A": [[0.0, 4.02, 6.72], [2.01, 2.01, 6.64], [2.01, 2.01, 9.48], [0.0, 4.02, 9.51], [0.0, 0.0, 12.33], [2.01, 2.01, 12.33], [2.01, 2.01, 15.18], [0.0, 0.0, 15.18], [0.0, 0.0, 18.02], [2.01, 2.01, 18.02], [2.01, 2.01, 20.81], [4.02, 0.0, 20.9], [0.01, 4.01, 23.98], [1.99, 2.03, 23.55], [0.06, 3.96, 43.72], [2.01, 2.02, 43.77], [2.09, 1.92, 41.88], [4.01, 2.0, 41.86], [2.02, 0.02, 41.86], [0.06, 3.97, 39.83], [2.01, 2.01, 39.84], [2.12, 1.89, 37.87], [3.98, 2.03, 37.87], [2.01, 0.05, 37.87], [0.06, 3.96, 35.88], [2.01, 2.02, 35.88], [2.12, 1.89, 33.89], [3.98, 2.03, 33.89], [2.01, 0.05, 33.89], [0.06, 3.96, 31.9], [2.01, 2.02, 31.9], [2.12, 1.9, 29.92], [3.98, 2.0, 29.91], [2.02, 0.04, 29.91], [0.06, 3.96, 27.92], [2.0, 2.02, 27.94], [2.13, 1.89, 25.97], [3.98, 2.01, 25.92], [2.01, 0.04, 25.92]], "largest_force_eV_per_A": 0.034}, "notes_on_the_results": {"warnings": ["In the slab of BaTiO₃, the elements' potentials have shifted from the bulk's by amounts that differ by 0.26 eV, and their mean places its edges."]}, "run_times": ["structure search with the learned potential PET-MAD and D3 (39 atoms): 136 s on 16 vCPUs (AMD EPYC).", "r²SCAN+rVV10 potentials and edges of a bulk crystal in our DFT code, 2 runs (2 to 5 atoms): 4 to 7 s each on 16 vCPUs (AMD EPYC, Intel Xeon).", "HSE06 band edges of a bulk crystal in our DFT code, 2 runs (2 to 5 atoms): 10 to 14 s each on 16 vCPUs (Intel Xeon).", "r²SCAN+rVV10 relaxation of a slab in our DFT code, 5 runs (14 to 39 atoms): 16 to 91 s each on 16 vCPUs (AMD EPYC, Intel Xeon).", "r²SCAN+rVV10 single point of a slab in our DFT code, 5 runs (14 to 39 atoms): 8 to 50 s each on 16 vCPUs (AMD EPYC, Intel Xeon)."]}